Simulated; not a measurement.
{"formula": "NiAuAs4", "space_group": "P2_1/c", "property": "Bader charges", "method": {"name": "r²SCAN, with Bader's analysis of the density", "program": "our DFT code", "known_error": "In our tests on over 100 crystals, our DFT code's and VASP's mean charges of an element differed by 0.01 e in the median, and by about 0.3 e at most, in perchlorates, where our DFT code's match a calculation with all the electrons."}, "notes": ["Sites are numbered by element in the order of the structure's list, and are given only where an element's atoms differ by 0.05 e or more.", "A Bader charge is not an oxidation state: in a salt it's usually smaller, and in an alloy it also counts how the atoms share the space.", "Our own script averages the atoms' charges, and gives any maximum of the density on a bond between two like atoms of a non-metal or metalloid to those atoms.", "Electrons between the atoms, as in an electride, count as an atom's unless the density has a maximum there.", "The values leave out spin–orbit coupling."], "values": {"mean_charges_e": {"Ni": 0.13, "Au": -0.28, "As": 0.04}, "charges_of_unlike_sites_e": {"As1": -0.01, "As2": 0.08}, "mean_basin_volumes_Å3": {"Ni": 11.9, "Au": 20.0, "As": 18.9}}, "structure": {"cell": {"a": 5.999, "b": 5.982, "c": 5.987, "beta": 90.22}, "sites": [["Ni", "2a", 0, 0, 0], ["Au", "2d", 0.5, 0, 0.5], ["As", "4e", 0.1009, 0.1271, 0.6277], ["As", "4e", 0.3653, 0.6075, 0.6071]], "relaxed_in": "r²SCAN", "starting_structure": "a guess, made by putting other elements into another crystal's structure, and relaxing or resizing it with learned potentials"}, "ground_state": {"method": "r²SCAN", "program": "our DFT code", "energy_above_hull_meV_per_atom": 30, "magnetic_order": "none"}, "run_times": {"this_property": ["Our DFT code, r²SCAN single point with Bader charges (12 atoms, 432 k-points): 23 s on 16 vCPUs (AMD EPYC)."]}}